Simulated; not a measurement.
{"material": "P-31m BaSb₂O₆(10-12) on Cmce Ta₃I₇(001)", "family": "junctions of semiconductors and insulators", "design": {"substrate": "Ta3I7", "film": "BaSb2O6", "fit": 1}, "method": "One abrupt interface between two stoichiometric slabs in vacuum, at 0 K, with the film strained to the substrate. Indices are on the axes of each space group's standard setting. Each crystal was relaxed beforehand in r²SCAN+rVV10 in VASP. The learned potential PET-MAD ranked its faces and endings, and with D3 chose the arrangement, and but for magnetic metals and some other magnets set the film's thinning and inner displacements and each slab's far face, which DFT holds as they are. r²SCAN+rVV10 in our DFT code (PAW, 480 eV, dipole correction) relaxed up to 6 Å on each side of the interface, and the same atoms of each slab alone, for up to three pairs of endings. The values are those of the pair with the highest work of separation less the cost of its two cuts, which is the potential's less what the bare slabs gain in DFT. Band edges are those of the unstrained bulk crystals in HSE06, plus any spin–orbit shift from r²SCAN in VASP, lined up by the atoms' potentials in each slab's middle, and followed to the interface along any field there.", "check_against_measurements": {"summary": "The valence offsets were compared with published measurements on 103 pairs, whatever face was measured, and the conduction offsets on 40, many of them derived from measured gaps. They were 0.91 and 0.93 eV off (root mean square). Half of the valence offsets were within 0.38 eV, but 19 missed by over 1 eV, and the worst by 3.9 eV. Sorted afterwards, those with a face that is said to be made neutral by a partly filled plane, or with a warning of a field, did no better than predicting no change, and those with a gap of over 6 eV were about 1.2 eV off. The work and the dipole are unchecked. About a fifth of the library was added after this comparison: most of its magnets, ordered alloys and semimetals, every crystal of over 24 atoms, and those with Pr, Nd or a noble gas.", "properties": {"valence offset": {"bar": "missed, with a mean error in a change of 0.92 eV, against a bar of 0.35 and 1.76 for predicting no change", "least_change_taken_as_resolved": "0.95 eV"}, "conduction offset": {"bar": "missed, with a mean error in a change of 0.70 eV, against a bar of 0.35 and 1.42 for predicting no change", "least_change_taken_as_resolved": "0.95 eV"}}}, "warnings": ["Only those faces of Ta₃I₇ that have small cells were tried, so it may have one of lower energy.", "Nothing tests how far the two crystals would react in time, or whether this interface could be grown. Other faces, endings or oxygen contents can give very different values."], "caution": "Some of these results are doubtful; see the notes after them.", "substrate": {"formula": "Ta3I7", "space_group": "Cmce", "lattice_lengths_A": [15.132, 14.595, 12.597], "face": "(001)", "cells_in_the_ending": 1, "outer_planes_before_relaxing": "I₂, I₂ at 0.3 Å, Ta₂ at 2.0 Å, Ta at 2.4 Å (the cut goes through a plane of I₅, and leaves it partly filled, with I₂)", "on_the_relaxed_bare_face": "each element's outermost atom lies at a depth of 0.0 Å for I and 2.0 Å for Ta", "hse06_gap_eV": 1.24, "r2scan_rvv10_gap_without_spin_orbit_coupling_eV": 0.93, "spin_orbit_coupling_included": true, "bare_ionisation_energy_eV": 5.57, "bare_electron_affinity_eV": 4.32}, "film": {"formula": "BaSb2O6", "space_group": "P-31m", "lattice_lengths_A": [5.313, 5.313, 5.758], "face": "(10-12)", "cells_in_the_ending": 1, "outer_planes_before_relaxing": "SbO, O at 0.4 Å, BaO₂ at 1.0 Å, SbO at 1.6 Å", "on_the_relaxed_bare_face": "each element's outermost atom lies at a depth of 0.0 Å for O, 0.9 Å for Sb and 1.5 Å for Ba", "note": "The lattice lengths are the unstrained crystal's, and the bare levels the strained film's.", "hse06_gap_eV": 4.87, "r2scan_rvv10_gap_without_spin_orbit_coupling_eV": 3.77, "spin_orbit_coupling_included": true, "bare_ionisation_energy_eV": 8.79, "bare_electron_affinity_eV": 3.93}, "fit": "2 cells of BaSb₂O₆(10-12) on 1 of Ta₃I₇(001), with [10-1-1] along [1-10], in 110.4 Å² and 224 atoms; the film is strained by −0.1% and −4.2% in the plane and +2.5% along its normal", "values": {"valence_offset_eV": -2.9, "conduction_offset_eV": 0.72, "work_of_separation_J_per_m2": 0.24, "shortest_distance_across_A": 2.91, "interface_dipole_eV": 0.32, "alignment": "straddling (type I), with the lower conduction edge in Ta₃I₇ and the higher valence edge in Ta₃I₇"}, "standard_errors": {}, "definitions": {"valence_offset_eV": "The film's valence edge less the substrate's.", "conduction_offset_eV": "The film's conduction edge less the substrate's.", "work_of_separation_J_per_m2": "The energy to part the interface into two relaxed slabs, with the film still strained.", "shortest_distance_across_A": "The shortest distance between an atom of the substrate and one of the film.", "interface_dipole_eV": "How far joining raises the film's levels against the substrate's, from where a common vacuum level puts them."}, "search": ["the learned potential PET-MAD, with D3's dispersion, relaxed 32 placings, and has a work of separation of 0.24 J/m² for this one", "Ta₃I₇ ends, before relaxing and in one cell of its face, in I₂, I₂ at 0.3 Å, Ta₂ at 2.0 Å, Ta at 2.4 Å (the cut goes through a plane of I₅, and leaves it partly filled, with I₂)", "BaSb₂O₆ ends, before relaxing and in one cell of its face, in SbO, O at 0.4 Å, BaO₂ at 1.0 Å, SbO at 1.6 Å"], "other_endings": [], "bonding": "shortest distance across 2.91 Å (O–I, the film's atom first); contacts within 1.17 times their covalent radii and 0.7 Å of both atoms' shortest: Ba–I 2.7 per nm² at 3.44–4.01 Å", "structure": {"cell_A": [[10.512, 0.0, 0.0], [0.38, 10.505, 0.0], [0.0, 0.0, 60.48]], "symbols": "I I I I Ta Ta Ta I I I I I I Ta Ta Ta I I I I I I I I Ta Ta Ta I I I I I I Ta Ta Ta I I I I I I I I Ta Ta Ta I I I I I I Ta Ta Ta I I I I I I I I Ta Ta Ta I I I I I I Ta Ta Ta I I I I O Sb O O Ba O O Sb O O Sb O O Ba O O Sb O O Sb O O Ba O O Sb O O Sb O O Ba O O Sb O O Sb O O Ba O O Sb O O Sb O O Ba O O Sb O O Sb O O Ba O O Sb O O Sb O O Ba O O Sb O O Sb O O Ba O O Sb O O Sb O O Ba O O Sb O O Sb O O Ba O O Sb O O Sb O O Ba O O Sb O O Sb O O Ba O O Sb O O Sb O O Ba O O Sb O O Sb O O Ba O O Sb O O Sb O O Ba O O Sb O", "substrate_atoms": 80, "positions_from_the_learned_potential_A": [[1.86, 9.15, 6.63], [9.62, 6.6, 6.82], [0.45, 2.34, 6.96], [8.55, 10.26, 6.96], [10.33, 8.82, 8.62], [1.57, 0.48, 8.72], [9.44, 1.11, 9.06], [1.39, 6.82, 9.82], [4.07, 9.45, 9.73], [8.09, 7.81, 9.98], [2.85, 2.67, 9.92], [9.53, 3.7, 10.17], [6.85, 1.13, 10.19], [1.44, 9.4, 10.9], [0.56, 1.66, 11.32], [9.22, 9.99, 11.31], [4.08, 6.67, 12.94], [10.53, 8.2, 13.02], [2.31, 0.28, 13.02], [1.29, 4.11, 13.14], [6.74, 9.36, 13.14], [5.09, 2.95, 13.26], [7.76, 5.53, 13.26], [9.14, 1.42, 13.34], [6.01, 6.9, 14.96], [3.78, 4.75, 14.96], [6.51, 4.15, 15.37], [4.47, 8.95, 16.11], [1.78, 6.36, 16.11], [8.25, 7.95, 16.29], [2.65, 2.55, 16.29], [6.42, 1.55, 16.46], [9.11, 4.14, 16.46], [4.38, 6.36, 17.21], [4.88, 3.61, 17.61], [7.11, 5.76, 17.61], [1.75, 9.08, 19.24], [5.81, 7.55, 19.31], [3.13, 4.98, 19.31], [9.6, 6.4, 19.44], [4.15, 1.14, 19.44], [0.36, 2.3, 19.56], [8.58, 10.23, 19.56], [6.82, 3.83, 19.64], [10.33, 8.86, 21.26], [1.66, 0.51, 21.26], [9.45, 1.1, 21.67], [1.36, 6.81, 22.41], [4.04, 9.39, 22.41], [8.09, 7.8, 22.59], [2.8, 2.7, 22.59], [9.53, 3.7, 22.76], [6.85, 1.11, 22.76], [1.44, 9.4, 23.5], [0.57, 1.64, 23.91], [9.23, 10.0, 23.91], [4.08, 6.67, 25.53], [10.53, 8.2, 25.61], [2.31, 0.28, 25.61], [1.29, 4.11, 25.74], [6.74, 9.36, 25.74], [5.09, 2.95, 25.86], [7.76, 5.53, 25.86], [9.14, 1.42, 25.94], [6.0, 6.91, 27.57], [3.77, 4.72, 27.56], [6.51, 4.15, 27.95], [4.45, 8.92, 28.75], [1.77, 6.35, 28.71], [8.27, 7.94, 29.01], [2.65, 2.51, 28.87], [6.5, 1.55, 28.99], [9.14, 4.2, 29.14], [4.36, 6.31, 29.82], [4.91, 3.51, 30.22], [7.01, 5.7, 30.17], [5.87, 7.53, 31.96], [3.06, 4.85, 31.89], [4.31, 1.12, 31.9], [6.9, 3.84, 32.17], [3.79, 4.99, 53.47], [1.96, 4.56, 52.97], [0.69, 3.55, 53.85], [5.49, 2.65, 52.65], [9.02, 4.24, 52.38], [0.93, 5.88, 52.14], [6.52, 5.23, 52.06], [4.76, 4.27, 51.83], [2.83, 3.67, 51.47], [7.88, 2.2, 51.06], [6.14, 6.89, 51.01], [4.43, 5.91, 50.76], [9.33, 5.18, 50.01], [2.18, 6.84, 49.98], [5.24, 3.29, 50.14], [10.15, 2.58, 49.46], [8.43, 1.6, 49.22], [6.73, 6.27, 49.18], [1.17, 4.81, 48.48], [9.8, 4.2, 48.36], [8.09, 3.22, 48.14], [2.54, 2.56, 47.53], [5.8, 4.21, 47.54], [9.07, 5.85, 47.54], [3.52, 5.19, 46.94], [1.81, 4.21, 46.7], [10.43, 3.6, 46.59], [4.86, 2.18, 45.99], [3.16, 6.82, 45.87], [1.45, 5.85, 45.64], [6.41, 5.19, 45.03], [9.68, 6.83, 45.04], [2.24, 3.22, 45.04], [7.2, 2.56, 44.44], [5.49, 1.59, 44.2], [3.79, 6.23, 44.08], [8.73, 4.81, 43.49], [6.84, 4.2, 43.37], [5.13, 3.22, 43.14], [10.09, 2.56, 42.53], [2.85, 4.21, 42.53], [6.11, 5.85, 42.54], [0.56, 5.19, 41.93], [9.36, 4.21, 41.7], [7.47, 3.6, 41.58], [1.9, 2.18, 40.99], [10.72, 6.82, 40.87], [9.0, 5.85, 40.64], [3.45, 5.19, 40.03], [6.72, 6.83, 40.03], [9.79, 3.22, 40.04], [4.26, 2.58, 39.45], [2.55, 1.59, 39.21], [0.84, 6.23, 39.09], [5.8, 4.79, 38.41], [3.92, 4.2, 38.35], [2.2, 3.21, 38.11], [7.11, 2.51, 37.47], [10.37, 4.19, 37.6], [3.21, 5.87, 37.56], [8.13, 5.14, 36.82], [6.41, 4.17, 36.6], [4.48, 3.61, 36.53], [9.5, 2.08, 36.15], [7.78, 6.77, 35.74], [6.03, 5.81, 35.52], [1.09, 5.15, 35.41], [3.54, 6.79, 35.15], [6.89, 3.14, 34.98], [1.02, 2.35, 33.71], [10.34, 1.25, 34.59], [8.74, 6.07, 34.07], [3.98, 10.24, 53.47], [2.15, 9.82, 52.97], [0.88, 8.8, 53.85], [5.68, 7.91, 52.65], [9.21, 9.5, 52.38], [0.74, 0.63, 52.14], [6.71, 10.48, 52.06], [4.95, 9.52, 51.83], [3.02, 8.92, 51.47], [8.07, 7.45, 51.06], [5.95, 1.64, 51.01], [4.24, 0.66, 50.76], [9.52, 10.43, 50.01], [1.99, 1.59, 49.98], [5.43, 8.54, 50.14], [10.34, 7.83, 49.46], [8.62, 6.85, 49.22], [6.54, 1.02, 49.18], [1.36, 10.06, 48.48], [9.99, 9.45, 48.36], [8.28, 8.48, 48.14], [2.73, 7.82, 47.53], [5.99, 9.46, 47.54], [8.88, 0.6, 47.54], [3.71, 10.44, 46.94], [2.0, 9.47, 46.7], [10.62, 8.86, 46.59], [5.05, 7.43, 45.99], [2.97, 1.57, 45.87], [1.26, 0.6, 45.64], [6.6, 10.44, 45.03], [9.49, 1.58, 45.04], [2.43, 8.47, 45.04], [7.39, 7.82, 44.44], [5.68, 6.84, 44.2], [3.6, 0.98, 44.08], [8.92, 10.06, 43.49], [7.03, 9.45, 43.37], [5.32, 8.48, 43.14], [10.28, 7.82, 42.53], [3.04, 9.46, 42.53], [5.92, 0.6, 42.54], [0.75, 10.44, 41.93], [9.55, 9.47, 41.7], [7.66, 8.86, 41.58], [2.09, 7.43, 40.99], [10.53, 1.57, 40.87], [8.81, 0.6, 40.64], [3.64, 10.44, 40.03], [6.53, 1.58, 40.03], [9.98, 8.47, 40.04], [4.44, 7.83, 39.46], [2.73, 6.85, 39.21], [0.65, 0.99, 39.08], [5.99, 10.01, 38.41], [4.1, 9.44, 38.35], [2.38, 8.46, 38.12], [7.3, 7.75, 37.43], [10.57, 9.47, 37.59], [3.01, 0.61, 37.56], [8.29, 10.36, 36.85], [6.57, 9.4, 36.58], [4.65, 8.82, 36.53], [9.71, 7.38, 36.08], [7.57, 1.5, 35.8], [5.81, 0.57, 35.57], [1.26, 10.42, 35.37], [3.29, 1.61, 35.16], [7.05, 8.39, 34.93], [1.31, 7.46, 33.64], [10.58, 6.47, 34.58], [8.5, 0.83, 34.11]], "relaxed_positions_A": [[1.86, 9.15, 6.63], [9.62, 6.6, 6.82], [0.45, 2.34, 6.96], [8.55, 10.26, 6.96], [10.33, 8.82, 8.62], [1.57, 0.48, 8.72], [9.44, 1.11, 9.06], [1.39, 6.82, 9.82], [4.07, 9.45, 9.73], [8.09, 7.81, 9.98], [2.85, 2.67, 9.92], [9.53, 3.7, 10.17], [6.85, 1.13, 10.19], [1.44, 9.4, 10.9], [0.56, 1.66, 11.32], [9.22, 9.99, 11.31], [4.08, 6.67, 12.94], [10.53, 8.2, 13.02], [2.31, 0.28, 13.02], [1.29, 4.11, 13.14], [6.74, 9.36, 13.14], [5.09, 2.95, 13.26], [7.76, 5.53, 13.26], [9.14, 1.42, 13.34], [6.01, 6.9, 14.96], [3.78, 4.75, 14.96], [6.51, 4.15, 15.37], [4.47, 8.95, 16.11], [1.78, 6.36, 16.11], [8.25, 7.95, 16.29], [2.65, 2.55, 16.29], [6.42, 1.55, 16.46], [9.11, 4.14, 16.46], [4.38, 6.36, 17.21], [4.88, 3.61, 17.61], [7.11, 5.76, 17.61], [1.75, 9.08, 19.24], [5.81, 7.55, 19.31], [3.13, 4.98, 19.31], [9.6, 6.4, 19.44], [4.15, 1.14, 19.44], [0.36, 2.3, 19.56], [8.58, 10.23, 19.56], [6.82, 3.83, 19.64], [10.33, 8.86, 21.26], [1.66, 0.51, 21.26], [9.45, 1.1, 21.67], [1.36, 6.81, 22.41], [4.04, 9.39, 22.41], [8.09, 7.8, 22.59], [2.8, 2.7, 22.59], [9.53, 3.7, 22.76], [6.85, 1.11, 22.76], [1.44, 9.4, 23.5], [0.57, 1.64, 23.91], [9.23, 10.0, 23.91], [4.08, 6.67, 25.53], [10.53, 8.2, 25.61], [2.31, 0.28, 25.61], [1.29, 4.11, 25.74], [6.74, 9.36, 25.74], [5.09, 2.95, 25.86], [7.76, 5.53, 25.86], [9.14, 1.42, 25.94], [5.99, 6.87, 27.59], [3.79, 4.74, 27.58], [6.56, 4.1, 27.91], [4.45, 8.95, 28.73], [1.75, 6.36, 28.69], [8.24, 7.94, 29.0], [2.66, 2.54, 28.87], [6.5, 1.54, 29.02], [9.12, 4.2, 29.14], [4.3, 6.37, 29.84], [4.92, 3.58, 30.18], [6.97, 5.71, 30.13], [5.82, 7.55, 31.95], [3.04, 4.86, 31.9], [4.3, 1.16, 31.9], [6.87, 3.89, 32.18], [3.8, 4.99, 53.46], [1.97, 4.56, 52.96], [0.7, 3.55, 53.84], [5.5, 2.65, 52.64], [9.03, 4.24, 52.36], [0.93, 5.88, 52.13], [6.53, 5.23, 52.04], [4.77, 4.27, 51.82], [2.84, 3.67, 51.45], [7.89, 2.2, 51.05], [6.15, 6.89, 51.0], [4.44, 5.91, 50.75], [9.34, 5.17, 50.0], [2.18, 6.84, 49.96], [5.25, 3.28, 50.13], [10.16, 2.57, 49.45], [8.43, 1.59, 49.21], [6.74, 6.27, 49.17], [1.18, 4.81, 48.47], [9.81, 4.19, 48.35], [8.1, 3.22, 48.13], [2.55, 2.56, 47.52], [5.81, 4.2, 47.52], [9.08, 5.85, 47.53], [3.53, 5.19, 46.92], [1.81, 4.21, 46.69], [10.44, 3.6, 46.57], [4.87, 2.18, 45.98], [3.17, 6.82, 45.86], [1.46, 5.85, 45.63], [6.42, 5.19, 45.02], [9.68, 6.83, 45.02], [2.25, 3.22, 45.03], [7.21, 2.56, 44.42], [5.5, 1.59, 44.19], [3.8, 6.23, 44.07], [8.74, 4.81, 43.48], [6.85, 4.2, 43.36], [5.14, 3.22, 43.13], [10.1, 2.56, 42.52], [2.85, 4.2, 42.52], [6.12, 5.85, 42.53], [0.57, 5.19, 41.92], [9.37, 4.21, 41.69], [7.48, 3.6, 41.57], [1.91, 2.18, 40.98], [10.73, 6.82, 40.86], [9.01, 5.85, 40.63], [3.46, 5.19, 40.02], [6.73, 6.83, 40.02], [9.8, 3.22, 40.03], [4.26, 2.58, 39.44], [2.55, 1.59, 39.2], [0.85, 6.23, 39.08], [5.8, 4.78, 38.41], [3.92, 4.19, 38.35], [2.21, 3.2, 38.09], [7.1, 2.51, 37.48], [10.38, 4.19, 37.6], [3.21, 5.86, 37.55], [8.12, 5.15, 36.83], [6.41, 4.17, 36.6], [4.49, 3.61, 36.52], [9.5, 2.08, 36.17], [7.78, 6.78, 35.76], [6.05, 5.81, 35.52], [1.1, 5.2, 35.45], [3.54, 6.77, 35.15], [6.89, 3.14, 34.99], [1.0, 2.4, 33.75], [10.34, 1.26, 34.6], [8.73, 6.06, 34.1], [3.99, 10.24, 53.46], [2.16, 9.81, 52.96], [0.89, 8.8, 53.84], [5.69, 7.9, 52.64], [9.22, 9.49, 52.36], [0.75, 0.62, 52.13], [6.72, 10.48, 52.04], [4.96, 9.52, 51.82], [3.03, 8.92, 51.45], [8.08, 7.45, 51.05], [5.96, 1.63, 51.0], [4.25, 0.65, 50.75], [9.52, 10.43, 50.0], [1.99, 1.58, 49.96], [5.44, 8.54, 50.13], [10.35, 7.83, 49.45], [8.62, 6.85, 49.21], [6.55, 1.02, 49.17], [1.37, 10.06, 48.47], [10.0, 9.45, 48.35], [8.29, 8.47, 48.13], [2.74, 7.82, 47.52], [6.0, 9.46, 47.52], [8.89, 0.59, 47.53], [3.72, 10.44, 46.92], [2.0, 9.46, 46.69], [10.63, 8.85, 46.57], [5.06, 7.43, 45.98], [2.98, 1.57, 45.86], [1.27, 0.6, 45.63], [6.61, 10.44, 45.02], [9.49, 1.58, 45.02], [2.44, 8.47, 45.03], [7.4, 7.81, 44.42], [5.69, 6.84, 44.19], [3.61, 0.98, 44.07], [8.93, 10.06, 43.48], [7.04, 9.45, 43.36], [5.33, 8.47, 43.13], [10.29, 7.82, 42.52], [3.04, 9.46, 42.52], [5.93, 0.59, 42.53], [0.76, 10.44, 41.92], [9.56, 9.46, 41.69], [7.67, 8.85, 41.57], [2.1, 7.43, 40.98], [10.54, 1.57, 40.86], [8.82, 0.6, 40.63], [3.65, 10.44, 40.02], [6.54, 1.58, 40.02], [9.99, 8.47, 40.03], [4.44, 7.83, 39.45], [2.74, 6.84, 39.2], [0.66, 0.99, 39.08], [5.98, 10.01, 38.41], [4.1, 9.44, 38.34], [2.39, 8.45, 38.1], [7.29, 7.75, 37.44], [10.58, 9.48, 37.59], [3.0, 0.6, 37.55], [8.29, 10.37, 36.86], [6.58, 9.4, 36.58], [4.66, 8.82, 36.52], [9.7, 7.4, 36.09], [7.58, 1.5, 35.81], [5.82, 0.57, 35.57], [1.26, 10.44, 35.37], [3.3, 1.61, 35.16], [7.06, 8.39, 34.94], [1.28, 7.47, 33.62], [10.57, 6.49, 34.59], [8.51, 0.85, 34.13]], "largest_force_eV_per_A": 0.066}, "notes_on_the_results": {"warnings": ["Ta₃I₇'s bare levels, and so the dipole, are those of its partly filled plane, and may be far from a real surface's. So may the line-up, where the crystals hardly bond."]}, "run_times": ["structure search with the learned potential PET-MAD and D3 (224 atoms): 766 s on 16 vCPUs (AMD EPYC).", "r²SCAN+rVV10 potentials and edges of a bulk crystal in our DFT code, 2 runs (9 to 40 atoms): 5 to 30 s each on 16 vCPUs (AMD EPYC, Intel Xeon).", "HSE06 band edges of a bulk crystal in our DFT code (40 atoms): 36 s on 60 vCPUs (AMD EPYC).", "HSE06 band edges of a bulk crystal in our DFT code (9 atoms): 8 s on 16 vCPUs (AMD EPYC).", "r²SCAN+rVV10 relaxation of a slab in our DFT code, 3 runs (80 to 224 atoms): 137 to 1,035 s each on 16 vCPUs (AMD EPYC, Intel Xeon).", "r²SCAN+rVV10 single point of a slab in our DFT code, 3 runs (80 to 224 atoms): 65 to 432 s each on 16 vCPUs (AMD EPYC, Intel Xeon)."]}